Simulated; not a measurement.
{"formula": "RuPt2Al4", "space_group": "R-3m", "property": "orbital make-up of the electronic states", "method": {"name": "r²SCAN, with Löwdin's projections of the states", "program": "our DFT code", "known_error": "In our tests on 61 crystals, our DFT code and VASP agreed within 0.05 eV on a centre and 1 point on a share nine times in ten, but another choice of orbitals often changes a share by 10 to 60% of itself, and typically moves a centre by 0.1 eV, or by 0.3 for an early metal's d and 0.7 for a metal's p."}, "notes": ["Our DFT code projects the states on free atoms' orbitals, made orthogonal by Löwdin's method, and our own script averages over energy, so counts and shares are approximate.", "A shell's centre is the mean energy of the middle 80% of its filled states, over all its element's atoms, and its marks are the means around their 10% and 90% points. Its count includes its share of the bonds, so a formally empty shell has one too.", "Energies are from the Fermi level, and states are counted down to −12 eV, or −17 for Al 3p. A shell may have gaps between its marks, so its centre is a mean and needn't be a level. Weight in a distant band can pull a mark far out, and the centre too.", "Densities of states are of both spins, and are converged to about 5%, except beside narrow peaks and in dips. Those at the Fermi level are averaged over about 0.1 eV, so beside a steep edge they take in its tail.", "The rest of the states lies in shells that aren't named, such as most elements' outer s, or in no orbital, as between the atoms. Most metals' empty p shells aren't projected on, so their neighbours' counts and shares take in part of that weight.", "These states are calculated without spin–orbit coupling, which would split Pt 5d."], "structure": {"cell": {"a": 4.213, "c": 20.59}, "sites": [["Ru", "3a", 0, 0, 0], ["Pt", "6c", 0, 0, 0.2502], ["Al", "6c", 0, 0, 0.128], ["Al", "6c", 0, 0, 0.378]], "relaxed_in": "r²SCAN", "starting_structure": "a guess, made by putting other elements into another crystal's structure, and relaxing or resizing it with learned potentials"}, "values": {"filled_shells": {"Ru 4d": {"electrons_per_atom": 7.7, "centre_eV": -2.27, "lower_mark_eV": -5.6, "upper_mark_eV": -0.7}, "Pt 5d": {"electrons_per_atom": 9.0, "centre_eV": -4.31, "lower_mark_eV": -6.1, "upper_mark_eV": -2.1}, "Al 3p": {"electrons_per_atom": 2.1, "centre_eV": -4.08, "lower_mark_eV": -8.0, "upper_mark_eV": -0.8}}, "states_at_the_fermi_level_per_eV_per_atom": 0.24, "mean_states_per_eV_per_atom_in_ranges_from_the_fermi_level": {"−1.5 to 0 eV": 0.59, "−0.3 to 0 eV": 0.3, "0 to 0.3 eV": 0.21, "0 to 1.5 eV": 0.16}, "shares_at_the_fermi_level_percent": {"Al 3p": 39, "Ru 4d": 31, "Pt 5d": 14, "the rest": 16}, "states_at_the_fermi_level_per_eV_per_atom_of_its_element": {"Ru 4d": 0.53, "Pt 5d": 0.12, "Al 3p": 0.17}}, "ground_state": {"method": "r²SCAN", "program": "our DFT code", "energy_above_hull_meV_per_atom": 0, "magnetic_order": "none"}, "notes_on_the_results": {"notes": ["Within 1.5 eV of the Fermi level the density of states, per eV and atom and averaged over about 0.1 eV, is highest (1.02) at −1.30 eV. It stays above half of that from −2.68 to −0.48 eV, which reaches beyond those 1.5 eV. Within 1.5 eV of the Fermi level it is lowest (0.11) at +1.20 eV."]}, "run_times": {"this_property": ["Our DFT code, r²SCAN single point with density of states (7 atoms, 10×10×10 k-mesh, 18×18×18 k-mesh for the density of states): 16 s on 16 vCPUs (AMD EPYC)."]}}